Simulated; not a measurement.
{"property": "cleavage", "host": "C", "host_structure": "diamond-cubic", "plane": "(2 1 1)", "series": ["The cleavage of diamond-cubic C", "The cleavage of diamond-cubic crystals on (2 1 1)"], "definition": "The work of separation is the energy to part the crystal at a cut, per unit area, and so is the sum of the two new faces' energies. The rigid one moves the two sides apart with no atom relaxed, and the traction is its slope with the opening. The rigid values are those of the cut that is given, which of those that were tried is the weakest rigidly, without spin. The relaxed ones are those of the slab's own cut, which relaxes lower, and to which any reconstruction, or start that names no cut, belongs. The lowest work also counts any wider cell that was searched. Griffith's toughness is the stress intensity at which a sharp mode-I crack on this plane releases the lowest work, by anisotropic elasticity in plane strain. It is given as a range over the directions of the crack's front. It leaves out lattice trapping and plastic flow, so a ductile metal's real toughness is far higher. The z axis is the plane's normal, so a slab's upper face is (2 1 1).", "method": "r²SCAN in VASP 6.6.1 (a patched build), on 50 atoms that are 18.2 Å thick, in a cell of 2.52 × 6.16 Å, with about 12.5 Å of vacuum once they're apart. The learned potential PET-MAD ranked 3 cuts of the plane's own cell, and searched the lowest for other forms, in 66 relaxations from shakes and bursts of heat. It searched 3 doubled cells likewise, for reconstructions and stepped cuts, in 3108 more. r²SCAN then relaxed the starts that are listed, and every value and structure here is DFT's. No atom was added or removed, and a reconstruction of a longer period would be missed. Proposed forms in which a layer peels off, or a whole dense plane of a clean face slides onto other sites, were left out, since in a metastable crystal they begin another phase. The slab's middle, with 12 of its atoms, was held as in the crystal. The rest was relaxed on 32 k-points, and the energy is on 90 k-points, with Gaussian smearing of 0.1 eV and, where its faces differ, a dipole correction. A relaxation had that only if the slab has a gap and its two vacuum levels differ by over 1 eV. The closed cell has the same points in the plane, and its cut was opened by lengthening its third vector, with fewer points along that as it opens. All values are from plane waves to 600 eV and the PAW dataset C_GW_new. Stresses were corrected for the basis's Pulay stress. Moments, parallel on each face, were tried on the atoms that lose bonds, in the rigid cut and in any low slab with a gap under 0.6 eV. A magnetic state is given if it's over 4 meV lower, so where moments are just setting in, a traction can be too high by a few per cent of the peak. PBEsol and r²SCAN+rVV10 repeated the key energies, and the traction at r²SCAN's peak, as single points on its structures, strained to their own lattices, but for r²SCAN+rVV10, which is on r²SCAN's. HSE06 repeated the relaxed work on the unstrained structures and 16 k-points, with r²SCAN's change to the finer mesh added. The other functionals had the starting moments of r²SCAN's magnetic states, and tried no others. Bader's charges are from critic2. Neighbours are listed out to 1.88 Å, or to 1.22 times the nearest one's distance if that is more, and gaps are those on the k-mesh. There is no spin–orbit coupling, zero-point motion or temperature.", "known_errors": "On the cases calculated so far, the main method missed its check against published measurements, most of them taken from abstracts or at second hand: Griffith's toughness was off by 31% (0.18 MPa√m) at the median of 37 measured planes of brittle crystals, and too low in 25, and the order was right in 92% of the pairs whose measurements differ by over 30%. The plane of lowest toughness was one that is seen to cleave most readily in 36 of 47 crystals. In a sample of planes, a finer k-mesh or a thicker slab moved the work by under 1%, but by 3% where a face reconstructs deeply. Single points in a second code, our DFT code, on the same structures gave most works within 2%, and all within about 4%. With dispersion a slab still attracts its images: twice the vacuum raised such functionals' works by up to 0.013 J/m², which is 3% of a layered crystal's. A harder search of the wider cells was then added wherever a wider form competes, except in metallic elements, but such a plane may have a still lower one. The traction is that of the cut of the lowest rigid work, and on the learned potential another cut's peak is over 10% lower in 4% of planes.", "doubts": ["Some of these results are doubtful; see the notes after them."], "rigid_work_of_separation_J_per_m2": {"r2SCAN": 14.76, "PBEsol": 15.35, "r2SCAN+rVV10": 15.47}, "relaxed_work_of_separation_J_per_m2": {"r2SCAN": 11.72, "PBEsol": 12.51, "r2SCAN+rVV10": 12.44, "HSE06": 12.34}, "relaxed_work_of_separation_in_a_wider_cell_J_per_m2": {"r2SCAN": 11.37, "PBEsol": 11.85, "r2SCAN+rVV10": 12.15, "HSE06": 12.07}, "agreement_on_the_lowest_work": "The methods span 0.78 J/m², or 7% of their mean size.", "peak_traction_GPa": {"r2SCAN": 164.6, "PBEsol": 160.7, "r2SCAN+rVV10": 165.6}, "agreement_on_the_traction": "The methods span 4.9 GPa, or 3% of their mean size.", "opening_at_the_peak_r2SCAN_ang": 0.6, "Griffith_toughness_r2SCAN_MPa_sqrt_m": [3.66, 3.69], "stiffness_along_the_normal_r2SCAN_GPa": 1209, "cut": {"bonds_broken_in_the_cell": "4 C–C of 1.54 Å", "outermost_atoms": "2 C on both faces", "gap_between_its_atomic_planes_ang": 0.73, "bonds_broken_per_nm2": 25.8, "rigid_work_per_broken_bond_r2SCAN_eV": 3.57}, "perfect_crystal_r2SCAN": {"space_group": "Fd-3m (227)", "conventional_cell_to_which_the_indices_refer": {"a_ang": 3.558}, "gap_eV": 4.36, "atoms": [{"element": "C", "neighbours_ang": "4 C at 1.541", "bader_charge_e": 0.0}]}, "rigid_opening_r2SCAN": {"columns": ["opening_ang", "energy_J_per_m2", "traction_GPa", "gap_eV", "largest_moment_muB"], "rows": ["0 | 0.0 | -0.03 | 4.38 | –", "0.15 | 0.718 | 88.0 | 4.24 | –", "0.3 | 2.438 | 136.5 | 3.5 | –", "0.45 | 4.68 | 159.3 | 2.1 | –", "0.56 | 6.466 | 164.5 | 0.98 | –", "0.6 | 7.124 | 164.6 | 0.6 | –", "0.8 | 10.067 | 124.1 | 0.0 | –", "1.05 | 12.635 | 80.6 | 0.0 | 0.26", "1.4 | 14.172 | 22.1 | 0.0 | 0.45", "1.9 | 14.607 | 2.94 | 0.0 | 0.49", "2.6 | 14.71 | 0.97 | 0.0 | 0.51", "3.6 | 14.761 | 0.4 | 0.0 | 0.51", "apart | 14.762 | – | 0.0 | 0.51"]}, "starts_on_the_coarser_mesh_r2SCAN": [{"start": "the rigid cut", "cut": {"bonds_broken_in_the_cell": "4 C–C of 1.54 Å", "outermost_atoms": "2 C on both faces", "gap_between_its_atomic_planes_ang": 0.73}, "work_J_per_m2": 12.94}, {"start": "the rigid cut", "work_J_per_m2": 13.25}, {"start": "a trial of moments", "cut": {"bonds_broken_in_the_cell": "4 C–C of 1.54 Å", "outermost_atoms": "2 C on both faces", "gap_between_its_atomic_planes_ang": 0.73}, "work_J_per_m2": 12.1}, {"start": "a trial of moments", "work_J_per_m2": 11.72, "ended": "as the one given"}, {"start": "a shake of the best", "work_J_per_m2": 11.72}, {"start": "the potential's lowest", "cells": 2, "cut": "another, which is stepped", "work_J_per_m2": 12.12}, {"start": "a trial of moments", "cells": 2, "cut": "another, which is stepped", "work_J_per_m2": 11.37, "ended": "as the one given"}, {"start": "the potential's lowest", "cells": 2, "work_J_per_m2": 11.92}, {"start": "a shake of the best", "cells": 2, "cut": "another, which is stepped", "work_J_per_m2": 11.37}], "relaxed_slab_r2SCAN": {"its_own_cut": {"bonds_broken_in_the_cell": "4 C–C of 1.54 Å", "outermost_atoms": "1 C on both faces", "shape": "it shares one atomic plane's atoms between the sides"}, "slab_gap_eV": 1.51, "ionisation_energy_of_the_highest_filled_level_which_may_be_a_surface_state_eV": 5.12, "moment_muB_per_cell": 4.0, "outermost_atoms_of_either_face": [{"element": "C", "depth_ang": 0.0, "moved_outwards_ang": -0.38, "moved_sideways_ang": 0.5, "neighbours_ang": "2 C at 1.528, 1 C at 1.731", "bader_charge_e": -0.01, "moment_muB": 0.56}, {"element": "C", "depth_ang": 0.33, "moved_outwards_ang": 0.02, "moved_sideways_ang": 0.17, "neighbours_ang": "2 C at 1.518, 1 C at 1.600", "bader_charge_e": -0.02, "moment_muB": 0.51}, {"element": "C", "depth_ang": 0.36, "moved_outwards_ang": -0.01, "moved_sideways_ang": 0.23, "neighbours_ang": "2 C at 1.528, 1 C at 1.555, 1 C at 1.600", "bader_charge_e": 0.01, "moment_muB": -0.02}, {"element": "C", "depth_ang": 0.87, "moved_outwards_ang": 0.2, "moved_sideways_ang": 0.03, "neighbours_ang": "2 C at 1.518, 1 C at 1.687, 1 C at 1.720", "bader_charge_e": 0.02, "moment_muB": -0.04}, {"element": "C", "depth_ang": 1.01, "moved_outwards_ang": 0.06, "moved_sideways_ang": 0.15, "neighbours_ang": "2 C at 1.543, 1 C at 1.720, 1 C at 1.731", "bader_charge_e": -0.02, "moment_muB": 0.02}], "structure": {"cell_ang": [[2.516, 0.0, 0.0], [0.0, 6.163, 0.0], [0.0, 0.0, 30.7]], "atoms_ang": ["C 2.516 -3.884 6.985", "C -1.258 3.072 6.630", "C 3.774 -6.136 7.502", "C 0.000 0.680 6.960", "C 5.032 -8.215 8.457", "C 1.258 -1.688 7.642", "C 6.290 -10.285 9.175", "C 2.516 -3.576 8.509", "C 7.549 -12.332 9.850", "C 3.774 -5.666 9.122", "C 8.807 -14.379 10.610", "C 5.032 -7.694 9.884", "C 10.065 -16.437 11.344", "C 6.290 -9.764 10.625", "C 11.323 -18.491 12.053", "C 7.549 -11.811 11.324", "C 12.581 -20.544 12.788", "C 8.807 -13.868 12.061", "C 13.839 -22.599 13.514", "C 10.065 -15.923 12.792", "C 15.097 -24.654 14.240", "C 11.323 -17.977 13.514", "C 16.355 -26.708 14.966", "C 12.581 -20.031 14.240", "C 17.613 -28.762 15.693", "C 13.839 -22.085 14.966", "C 18.871 -30.817 16.419", "C 15.097 -24.140 15.693", "C 20.130 -32.871 17.145", "C 16.355 -26.194 16.419", "C 21.388 -34.925 17.867", "C 17.613 -28.249 17.145", "C 22.646 -36.980 18.598", "C 18.871 -30.304 17.871", "C 23.904 -39.037 19.335", "C 20.130 -32.357 18.606", "C 25.162 -41.084 20.034", "C 21.388 -34.411 19.315", "C 26.420 -43.154 20.775", "C 22.646 -36.469 20.049", "C 27.678 -45.182 21.537", "C 23.904 -38.516 20.809", "C 28.936 -47.272 22.150", "C 25.162 -40.563 21.484", "C 30.194 -49.160 23.017", "C 26.420 -42.633 22.202", "C 31.452 -51.528 23.699", "C 27.678 -44.712 23.157", "C 32.711 -53.919 24.029", "C 28.936 -46.964 23.674"]}}, "slab_in_the_wider_cell_r2SCAN": {"cell": "5.03 × 6.16 Å", "sort": "a stepped cut, which shares the atoms otherwise between the sides", "slab_gap_eV": 0.64, "ionisation_energy_of_the_highest_filled_level_which_may_be_a_surface_state_eV": 5.05, "moment_muB_per_cell": 4.0, "outermost_atoms_of_the_upper_face": [{"element": "C", "depth_ang": 0.0, "neighbours_ang": "2 C at 1.424, 1 C at 1.778", "bader_charge_e": -0.03, "moment_muB": 0.14}, {"element": "C", "depth_ang": 0.3, "neighbours_ang": "2 C at 1.447, 1 C at 1.630", "bader_charge_e": 0.02, "moment_muB": -0.05}, {"element": "C", "depth_ang": 0.34, "neighbours_ang": "2 C at 1.447, 1 C at 1.549", "bader_charge_e": -0.02, "moment_muB": 0.12}, {"element": "C", "depth_ang": 0.39, "neighbours_ang": "1 C at 1.424, 1 C at 1.446, 1 C at 1.533", "bader_charge_e": -0.05, "moment_muB": -0.1}, {"element": "C", "depth_ang": 0.83, "neighbours_ang": "2 C at 1.560, 1 C at 1.630, 1 C at 1.778", "bader_charge_e": 0.01, "moment_muB": 0.02}], "outermost_atoms_of_the_lower_face": [{"element": "C", "depth_ang": 0.0, "neighbours_ang": "1 C at 1.358, 1 C at 1.477, 1 C at 1.528", "bader_charge_e": 0.07, "moment_muB": 0.02}, {"element": "C", "depth_ang": 0.16, "neighbours_ang": "2 C at 1.472, 1 C at 1.524", "bader_charge_e": -0.02, "moment_muB": 0.46}, {"element": "C", "depth_ang": 0.3, "neighbours_ang": "1 C at 1.358, 1 C at 1.459, 1 C at 1.536", "bader_charge_e": -0.08, "moment_muB": 0.0}, {"element": "C", "depth_ang": 0.49, "neighbours_ang": "1 C at 1.335, 2 C at 1.459", "bader_charge_e": 0.12, "moment_muB": 0.06}, {"element": "C", "depth_ang": 0.54, "neighbours_ang": "2 C at 1.475, 1 C at 1.572, 1 C at 1.641", "bader_charge_e": -0.03, "moment_muB": 0.03}], "structure": {"cell_ang": [[5.032, 0.0, 0.0], [0.0, 6.163, 0.0], [0.0, 0.0, 30.7]], "atoms_ang": ["C 2.954 -3.794 6.924", "C -0.438 2.369 6.924", "C 3.774 -2.633 6.541", "C 2.454 0.108 6.678", "C 2.022 -4.804 6.380", "C 0.062 0.107 6.678", "C 5.526 -4.804 6.380", "C 3.774 -1.652 7.707", "C 3.774 -6.348 7.408", "C 1.258 -1.634 7.831", "C 6.290 -6.868 6.873", "C 4.992 -3.580 8.429", "C 5.028 -8.230 8.486", "C 2.557 -3.580 8.429", "C 7.553 -8.230 8.486", "C 6.290 -5.611 9.270", "C 6.290 -10.300 9.067", "C 3.774 -5.672 9.065", "C 8.807 -10.289 9.160", "C 7.550 -7.699 9.908", "C 7.554 -12.329 9.844", "C 5.031 -7.699 9.908", "C 10.059 -12.329 9.844", "C 8.807 -9.770 10.615", "C 8.807 -14.382 10.623", "C 6.290 -9.752 10.592", "C 11.323 -14.377 10.621", "C 10.053 -11.811 11.330", "C 10.067 -16.438 11.327", "C 7.560 -11.811 11.330", "C 12.579 -16.438 11.327", "C 11.323 -13.868 12.067", "C 11.323 -18.491 12.050", "C 8.807 -13.869 12.069", "C 13.839 -18.490 12.062", "C 12.578 -15.922 12.786", "C 12.580 -20.545 12.791", "C 10.067 -15.922 12.786", "C 15.098 -20.545 12.791", "C 13.839 -17.977 13.514", "C 13.839 -22.599 13.514", "C 11.323 -17.977 13.514", "C 16.355 -22.599 13.514", "C 15.097 -20.031 14.240", "C 15.097 -24.654 14.240", "C 12.581 -20.031 14.240", "C 17.613 -24.654 14.240", "C 16.355 -22.085 14.966", "C 16.355 -26.708 14.966", "C 13.839 -22.085 14.966", "C 18.871 -26.708 14.966", "C 17.613 -24.140 15.693", "C 17.613 -28.762 15.693", "C 15.097 -24.140 15.693", "C 20.130 -28.762 15.693", "C 18.871 -26.194 16.419", "C 18.871 -30.817 16.419", "C 16.355 -26.194 16.419", "C 21.388 -30.817 16.419", "C 20.130 -28.249 17.145", "C 20.130 -32.871 17.145", "C 17.613 -28.249 17.145", "C 22.646 -32.871 17.145", "C 21.387 -30.303 17.879", "C 21.387 -34.926 17.871", "C 18.872 -30.303 17.879", "C 23.905 -34.926 17.871", "C 22.646 -32.358 18.599", "C 22.646 -36.984 18.605", "C 20.130 -32.356 18.593", "C 25.162 -36.979 18.611", "C 23.906 -34.413 19.322", "C 23.913 -39.032 19.316", "C 21.385 -34.413 19.322", "C 26.411 -39.032 19.315", "C 25.162 -36.466 20.083", "C 25.162 -41.087 20.050", "C 22.646 -36.470 20.066", "C 27.678 -41.102 20.039", "C 26.421 -38.517 20.791", "C 26.436 -43.143 20.811", "C 23.903 -38.517 20.791", "C 28.921 -43.143 20.811", "C 27.678 -40.571 21.485", "C 27.678 -45.254 21.346", "C 25.162 -40.556 21.500", "C 30.194 -45.191 21.520", "C 28.944 -42.606 22.306", "C 28.988 -47.239 22.225", "C 26.412 -42.606 22.306", "C 31.400 -47.239 22.225", "C 30.194 -44.663 23.051", "C 30.194 -49.340 22.899", "C 27.678 -44.407 23.711", "C 32.711 -49.029 23.179", "C 31.609 -46.648 23.623", "C 31.505 -51.369 23.674", "C 28.780 -46.648 23.623", "C 33.916 -51.369 23.674", "C 32.711 -47.460 24.013"]}}, "notes_on_the_results": {"doubts": ["One of the structures that were tried didn't converge, or ran out of time, so a lower one may have been missed."]}, "run_times": ["r²SCAN relaxation of the crystal, in VASP (2 atoms): 60 s on 16 vCPUs (AMD EPYC).", "a search of cuts and their faces on the learned potential PET-MAD (50 atoms): 227 s on 16 vCPUs (Intel Xeon).", "r²SCAN relaxation of a slab, in VASP, 16 runs (50 to 100 atoms): 1,837 to 15,711 s each on 32 vCPUs (AMD EPYC, Intel Xeon).", "r²SCAN relaxation of a slab, from a shake, in VASP, 2 runs (50 to 100 atoms): 6,175 to 7,890 s each on 32 vCPUs (AMD EPYC).", "r²SCAN single point of a slab, in VASP, 11 runs (50 to 100 atoms): 241 to 15,769 s each on 32 vCPUs (AMD EPYC, Intel Xeon).", "r²SCAN single point of the closed cell, in VASP, 2 runs (50 atoms): 65 to 241 s each on 32 vCPUs (Intel Xeon).", "r²SCAN single point of a partly opened cut, in VASP, 11 runs (50 atoms): 409 to 8,341 s each on 32 vCPUs (AMD EPYC, Intel Xeon).", "PBEsol relaxation of the crystal, in VASP (2 atoms): 18 s on 16 vCPUs (AMD EPYC).", "PBEsol single point of the closed cell, in VASP (50 atoms): 232 s on 32 vCPUs (AMD EPYC).", "PBEsol single point of a slab, in VASP, 6 runs (50 to 100 atoms): 672 to 7,440 s each on 32 vCPUs (AMD EPYC, Intel Xeon).", "PBEsol single point of a partly opened cut, in VASP (50 atoms): 220 s on 32 vCPUs (Intel Xeon).", "r²SCAN+rVV10 single point of the closed cell, in VASP (50 atoms): 421 s on 32 vCPUs (AMD EPYC).", "r²SCAN+rVV10 single point of a slab, in VASP, 5 runs (50 to 100 atoms): 883 to 16,726 s each on 32 vCPUs (AMD EPYC, Intel Xeon).", "r²SCAN+rVV10 single point of a partly opened cut, in VASP (50 atoms): 446 s on 32 vCPUs (AMD EPYC).", "HSE06 single point of the closed cell, in VASP (50 atoms): 2,535 s on 32 vCPUs (AMD EPYC).", "HSE06 single point of a slab, in VASP, 3 runs (50 to 100 atoms): 6,064 to 20,233 s each on 32 vCPUs (AMD EPYC, Intel Xeon).", "a search of faces in a wider cell on the learned potential PET-MAD, 6 runs (100 atoms): 3,217 to 8,913 s each on 16 vCPUs (AMD EPYC, Intel Xeon).", "a single point, in VASP, with no result as it passed its time limit: 36,004 s on 32 vCPUs (AMD EPYC).", "r²SCAN phonons and stiffness of the unstrained crystal, in VASP (32 atoms): 606 s on 32 vCPUs (AMD EPYC)."]}